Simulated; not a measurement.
{"series": "Adsorption of light diatomic gases on fluorinated wurtzite ZnO(10-10), with 11.9 F per nm²", "what_changes": "the molecule", "about": "These values are gathered from the members' own records, and the series may have further members that aren't given here. A pair of members is compared in the methods that have both. The methods disagree on it if two put it in opposite orders, each by more than any stated margin, and it's otherwise too close to tell if one is within that margin. Signs are counted likewise. A percentage is null where the mean size is within the margin. Agreement between methods doesn't show that they're right.", "quantities": [{"quantity": "adsorption energy, in eV", "methods_and_checks": ["Plane-wave PAW DFT, with one adsorbate in a periodic slab's cell. A learned potential proposed the poses, r²SCAN+rVV10 relaxed the best, and the other functionals took its lowest structure, which they relaxed again on metals and left as it was elsewhere, so another form may be lower in them. Each value is for the lowest structure found in which the adsorbate stays whole, counted from the clean slab and the free adsorbate, and is negative for binding. A member that reacted in every start, or in effect in its lowest structure, is missing. Reactions weren't searched for and no barrier was calculated, so a member with no remark on a lower product may be only metastable too. Members can also differ in their cell, as each one's coverage shows, and unlike surfaces in their slab's thickness and in how fully they're ended."], "members": [{"member": "H2", "note": "0.7 per nm²; no bond to the surface; counted from a metastable form of the clean slab; its class is unchecked against measurements", "r²SCAN+rVV10": -0.09, "rev-vdW-DF2": -0.07, "RPBE-D3": -0.1, "HSE06-D3": -0.1, "ωB97M-V": -0.1}, {"member": "N2", "note": "0.7 per nm²; no bond to the surface; counted from a metastable form of the clean slab; its class is unchecked against measurements", "r²SCAN+rVV10": -0.2, "rev-vdW-DF2": -0.12, "RPBE-D3": -0.11, "HSE06-D3": -0.17, "ωB97M-V": -0.18}, {"member": "CO", "note": "0.7 per nm²; C bonded to the surface's O at 1.28 Å, with 3 Zn–O bonds of the slab opened, reaching below the outermost atoms; counted from a metastable form of the clean slab; its class is unchecked against measurements", "r²SCAN+rVV10": -0.43, "rev-vdW-DF2": -0.24, "RPBE-D3": 0.08, "HSE06-D3": -0.23, "ωB97M-V": -0.07}, {"member": "NO", "note": "0.7 per nm²; N partly bonded to the surface's Zn at 2.40 Å; counted from a metastable form of the clean slab; its class is unchecked against measurements; its own record has a doubt", "r²SCAN+rVV10": -0.4, "rev-vdW-DF2": -0.34, "RPBE-D3": -0.24, "HSE06-D3": -0.19}, {"member": "O2", "note": "0.7 per nm²; no bond to the surface; counted from a metastable form of the clean slab; its class is unchecked against measurements", "r²SCAN+rVV10": -0.19, "rev-vdW-DF2": -0.12, "RPBE-D3": -0.11, "HSE06-D3": -0.12, "ωB97M-V": -0.16}], "agreement": {"margin": 0.05, "all methods": {"on_each_member's_sign": {"agree": 4, "disagree": 1}, "on_each_pair's_order": {"agree": 2, "disagree": 3, "too_close_to_tell": 5}}, "rev-vdW-DF2 against r²SCAN+rVV10": {"on_each_member's_sign": {"agree": 5, "disagree": 0}, "on_each_pair's_order": {"agree": 6, "disagree": 0, "too_close_to_tell": 4}, "mean_difference": 0.084, "mean_absolute_difference_as_percent_of_the_mean_size": 32.1, "mean_absolute_difference_in_changes_between_members_as_percent_of_their_mean_size": 40.4}, "RPBE-D3 against r²SCAN+rVV10": {"on_each_member's_sign": {"agree": 4, "disagree": 1}, "on_each_pair's_order": {"agree": 3, "disagree": 3, "too_close_to_tell": 4}, "mean_difference": 0.166, "mean_absolute_difference_as_percent_of_the_mean_size": 64.9, "mean_absolute_difference_in_changes_between_members_as_percent_of_their_mean_size": 125.8}, "HSE06-D3 against r²SCAN+rVV10": {"on_each_member's_sign": {"agree": 5, "disagree": 0}, "on_each_pair's_order": {"agree": 6, "disagree": 0, "too_close_to_tell": 4}, "mean_difference": 0.1, "mean_absolute_difference_as_percent_of_the_mean_size": 39.7, "mean_absolute_difference_in_changes_between_members_as_percent_of_their_mean_size": 68.5}, "ωB97M-V against r²SCAN+rVV10": {"on_each_member's_sign": {"agree": 4, "disagree": 0}, "on_each_pair's_order": {"agree": 2, "disagree": 2, "too_close_to_tell": 2}, "mean_difference": 0.1, "mean_absolute_difference_as_percent_of_the_mean_size": 46.2, "mean_absolute_difference_in_changes_between_members_as_percent_of_their_mean_size": 108.7}}}]}